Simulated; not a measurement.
{"series": "Interstitials diffusing along the (101) twin boundary of NiSi (MnP type)", "what_changes": "the moving element", "about": "These values are gathered from the members' own records, and the series may have further members that aren't given here. A pair of members is compared in the methods that have both. The methods disagree on it if two put it in opposite orders, each by more than any stated margin, and it's otherwise too close to tell if one is within that margin. Signs are counted likewise. A percentage is null where the mean size is within the margin. Agreement between methods doesn't show that they're right.", "quantities": [{"quantity": "migration barrier in the easiest direction, in eV", "methods_and_checks": ["r²SCAN forms and saddles in the DFT code, from a learned potential's search, with the other methods as single points on those structures, scaled to their own lattices. They're at 0 K, with one defect in a small periodic cell. Each migration barrier counts from the lowest state in its own cell, so a boundary that binds the mover can have a higher one than the crystal and still carry more. A migration barrier leaves out the cost of forming the defect. Antisites weren't sought beside a guest, while one of the host's own defects stands for any small group that was found with that atom less or more. Too few measurements could be compared to pass or fail our migration barriers in conducting compounds. The mean error of r²SCAN was 1.56 eV for 3 loosely measured activation energies of guests in films of TiN (205% of their size, with all of ours too high). Such measurements disagree widely, and a film may have open gaps between its grains."], "members": [{"member": "H as an interstitial", "note": "For H as an interstitial, at the boundary: its lowest form also has Si of the clean cell over 0.7 Å from any site, as when the guest pushes an atom aside or takes its place.", "r²SCAN": 0.75, "PBEsol": 0.87, "RPBE": 0.69}, {"member": "B as an interstitial", "note": "For B as an interstitial, at the boundary: its route along [-101] passes a form with an atom on another element's site, and such routes weren't sought systematically.", "r²SCAN": 1.41, "PBEsol": 1.57, "RPBE": 1.34}, {"member": "C as an interstitial", "note": "For C as an interstitial, at the boundary: its lowest form also has Ni and Si of the clean cell over 0.7 Å from any site, as when the guest pushes an atom aside or takes its place. The relaxed hops of its routes don't pass that form, so its barriers assume equilibrium between the forms, and leaving it may take more.", "r²SCAN": 1.19, "PBEsol": 1.12, "RPBE": 1.03}, {"member": "N as an interstitial", "note": "For N as an interstitial, at the boundary: its route along [010] passes a form with an atom on another element's site, and such routes weren't sought systematically. For N as an interstitial, at the boundary: its lowest form also has Ni and Si of the clean cell over 0.7 Å from any site, as when the guest pushes an atom aside or takes its place. Its routes don't pass that form, so its barriers assume equilibrium between the forms, and leaving it may take more.", "r²SCAN": 1.55, "PBEsol": 1.4, "RPBE": 1.43}, {"member": "O as an interstitial", "note": "For O as an interstitial, at the boundary: its lowest form also has Ni and Si of the clean cell over 0.7 Å from any site, as when the guest pushes an atom aside or takes its place.", "r²SCAN": 1.49, "PBEsol": 1.4, "RPBE": 1.33}, {"member": "F as an interstitial", "note": "For F as an interstitial, at the boundary: its route along [010] passes a form with an atom on another element's site, and such routes weren't sought systematically. For F as an interstitial, at the boundary: its lowest form also has Ni and Si of the clean cell over 0.7 Å from any site, as when the guest pushes an atom aside or takes its place. Its routes don't pass that form, so its barriers assume equilibrium between the forms, and leaving it may take more.", "r²SCAN": 1.49, "PBEsol": 1.54, "RPBE": 1.42}, {"member": "the Si interstitial", "note": "In the perfect crystal its lowest form is Si on Ni and what that has displaced, which in r²SCAN is 0.69 eV under the lowest listed one with no antisite.", "r²SCAN": 0.23, "PBEsol": 0.21, "RPBE": 0.19}, {"member": "the Ni interstitial", "r²SCAN": 0.24, "PBEsol": 0.22, "RPBE": 0.19}], "agreement": {"margin": 0.05, "all methods": {"on_each_member's_sign": {"agree": 8, "disagree": 0}, "on_each_pair's_order": {"agree": 21, "disagree": 3, "too_close_to_tell": 4}}, "PBEsol against r²SCAN": {"on_each_member's_sign": {"agree": 8, "disagree": 0}, "on_each_pair's_order": {"agree": 21, "disagree": 3, "too_close_to_tell": 4}, "mean_difference": -0.0025, "mean_absolute_difference_as_percent_of_the_mean_size": 8.1, "mean_absolute_difference_in_changes_between_members_as_percent_of_their_mean_size": 20.0}, "RPBE against r²SCAN": {"on_each_member's_sign": {"agree": 8, "disagree": 0}, "on_each_pair's_order": {"agree": 24, "disagree": 0, "too_close_to_tell": 4}, "mean_difference": -0.0912, "mean_absolute_difference_as_percent_of_the_mean_size": 8.7, "mean_absolute_difference_in_changes_between_members_as_percent_of_their_mean_size": 8.8}}}, {"quantity": "segregation energy of the lowest state, in eV (negative where it's bound)", "methods_and_checks": ["r²SCAN forms and saddles in the DFT code, from a learned potential's search, with the other methods as single points on those structures, scaled to their own lattices. They're at 0 K, with one defect in a small periodic cell. Each migration barrier counts from the lowest state in its own cell, so a boundary that binds the mover can have a higher one than the crystal and still carry more. A migration barrier leaves out the cost of forming the defect. Antisites weren't sought beside a guest, while one of the host's own defects stands for any small group that was found with that atom less or more. Too few measurements could be compared to pass or fail our migration barriers in conducting compounds. The mean error of r²SCAN was 1.56 eV for 3 loosely measured activation energies of guests in films of TiN (205% of their size, with all of ours too high). Such measurements disagree widely, and a film may have open gaps between its grains."], "members": [{"member": "H as an interstitial", "note": "For H as an interstitial, at the boundary: its lowest form also has Si of the clean cell over 0.7 Å from any site, as when the guest pushes an atom aside or takes its place.", "r²SCAN": -0.78, "PBEsol": -0.75, "RPBE": -0.68}, {"member": "B as an interstitial", "note": "For B as an interstitial, at the boundary: its route along [-101] passes a form with an atom on another element's site, and such routes weren't sought systematically.", "r²SCAN": -2.14, "PBEsol": -2.13, "RPBE": -1.91}, {"member": "C as an interstitial", "note": "For C as an interstitial, at the boundary: its lowest form also has Ni and Si of the clean cell over 0.7 Å from any site, as when the guest pushes an atom aside or takes its place. The relaxed hops of its routes don't pass that form, so its barriers assume equilibrium between the forms, and leaving it may take more.", "r²SCAN": -1.46, "PBEsol": -1.34, "RPBE": -1.26}, {"member": "N as an interstitial", "note": "For N as an interstitial, at the boundary: its route along [010] passes a form with an atom on another element's site, and such routes weren't sought systematically. For N as an interstitial, at the boundary: its lowest form also has Ni and Si of the clean cell over 0.7 Å from any site, as when the guest pushes an atom aside or takes its place. Its routes don't pass that form, so its barriers assume equilibrium between the forms, and leaving it may take more.", "r²SCAN": -1.63, "PBEsol": -1.54, "RPBE": -1.48}, {"member": "O as an interstitial", "note": "For O as an interstitial, at the boundary: its lowest form also has Ni and Si of the clean cell over 0.7 Å from any site, as when the guest pushes an atom aside or takes its place. For O as an interstitial, in the perfect crystal: its lowest form also has Ni of the clean cell over 0.7 Å from any site, as when the guest pushes an atom aside or takes its place. Its routes don't pass that form, so its barriers assume equilibrium between the forms, and leaving it may take more.", "r²SCAN": -1.93, "PBEsol": -1.74, "RPBE": -1.71}, {"member": "F as an interstitial", "note": "For F as an interstitial, at the boundary: its route along [010] passes a form with an atom on another element's site, and such routes weren't sought systematically. For F as an interstitial, at the boundary: its lowest form also has Ni and Si of the clean cell over 0.7 Å from any site, as when the guest pushes an atom aside or takes its place. Its routes don't pass that form, so its barriers assume equilibrium between the forms, and leaving it may take more. For F as an interstitial, in the perfect crystal: its route in any direction passes a form with an atom on another element's site, and such routes weren't sought systematically. For F as an interstitial, in the perfect crystal: its lowest form also has Si of the clean cell over 0.7 Å from any site, as when the guest pushes an atom aside or takes its place. Its routes don't pass that form, so its barriers assume equilibrium between the forms, and leaving it may take more.", "r²SCAN": -2.54, "PBEsol": -2.45, "RPBE": -2.3}, {"member": "the Si interstitial", "note": "In the perfect crystal its lowest form is Si on Ni and what that has displaced, which in r²SCAN is 0.69 eV under the lowest listed one with no antisite. For the Si interstitial, in the perfect crystal: its lowest form has an atom on another element's site, and might come apart.", "r²SCAN": -2.97, "PBEsol": -3.03, "RPBE": -2.63}, {"member": "the Ni interstitial", "note": "For the Ni interstitial, in the perfect crystal: its route in any direction passes a form with an atom on another element's site, and such routes weren't sought systematically.", "r²SCAN": -1.58, "PBEsol": -1.53, "RPBE": -1.38}], "agreement": {"margin": 0.05, "all methods": {"on_each_member's_sign": {"agree": 8, "disagree": 0}, "on_each_pair's_order": {"agree": 27, "disagree": 0, "too_close_to_tell": 1}}, "PBEsol against r²SCAN": {"on_each_member's_sign": {"agree": 8, "disagree": 0}, "on_each_pair's_order": {"agree": 27, "disagree": 0, "too_close_to_tell": 1}, "mean_difference": 0.065, "mean_absolute_difference_as_percent_of_the_mean_size": 4.3, "mean_absolute_difference_in_changes_between_members_as_percent_of_their_mean_size": 11.1}, "RPBE against r²SCAN": {"on_each_member's_sign": {"agree": 8, "disagree": 0}, "on_each_pair's_order": {"agree": 27, "disagree": 0, "too_close_to_tell": 1}, "mean_difference": 0.21, "mean_absolute_difference_as_percent_of_the_mean_size": 11.2, "mean_absolute_difference_in_changes_between_members_as_percent_of_their_mean_size": 9.9}}}, {"quantity": "migration barrier in the easiest direction less the perfect crystal's, in eV", "methods_and_checks": ["r²SCAN forms and saddles in the DFT code, from a learned potential's search, with the other methods as single points on those structures, scaled to their own lattices. They're at 0 K, with one defect in a small periodic cell. Each migration barrier counts from the lowest state in its own cell, so a boundary that binds the mover can have a higher one than the crystal and still carry more. A migration barrier leaves out the cost of forming the defect. Antisites weren't sought beside a guest, while one of the host's own defects stands for any small group that was found with that atom less or more. Too few measurements could be compared to pass or fail our migration barriers in conducting compounds. The mean error of r²SCAN was 1.56 eV for 3 loosely measured activation energies of guests in films of TiN (205% of their size, with all of ours too high). Such measurements disagree widely, and a film may have open gaps between its grains."], "members": [{"member": "H as an interstitial", "note": "For H as an interstitial, at the boundary: its lowest form also has Si of the clean cell over 0.7 Å from any site, as when the guest pushes an atom aside or takes its place.", "r²SCAN": 0.48, "PBEsol": 0.54, "RPBE": 0.43}, {"member": "B as an interstitial", "note": "For B as an interstitial, at the boundary: its route along [-101] passes a form with an atom on another element's site, and such routes weren't sought systematically.", "r²SCAN": 0.46, "PBEsol": 0.57, "RPBE": 0.55}, {"member": "C as an interstitial", "note": "For C as an interstitial, at the boundary: its lowest form also has Ni and Si of the clean cell over 0.7 Å from any site, as when the guest pushes an atom aside or takes its place. The relaxed hops of its routes don't pass that form, so its barriers assume equilibrium between the forms, and leaving it may take more.", "r²SCAN": 0.17, "PBEsol": 0.18, "RPBE": 0.13}, {"member": "N as an interstitial", "note": "For N as an interstitial, at the boundary: its route along [010] passes a form with an atom on another element's site, and such routes weren't sought systematically. For N as an interstitial, at the boundary: its lowest form also has Ni and Si of the clean cell over 0.7 Å from any site, as when the guest pushes an atom aside or takes its place. Its routes don't pass that form, so its barriers assume equilibrium between the forms, and leaving it may take more.", "r²SCAN": 0.67, "PBEsol": 0.66, "RPBE": 0.69}, {"member": "O as an interstitial", "note": "For O as an interstitial, at the boundary: its lowest form also has Ni and Si of the clean cell over 0.7 Å from any site, as when the guest pushes an atom aside or takes its place. For O as an interstitial, in the perfect crystal: its lowest form also has Ni of the clean cell over 0.7 Å from any site, as when the guest pushes an atom aside or takes its place. Its routes don't pass that form, so its barriers assume equilibrium between the forms, and leaving it may take more.", "r²SCAN": 0.93, "PBEsol": 0.85, "RPBE": 0.82}, {"member": "F as an interstitial", "note": "For F as an interstitial, at the boundary: its route along [010] passes a form with an atom on another element's site, and such routes weren't sought systematically. For F as an interstitial, at the boundary: its lowest form also has Ni and Si of the clean cell over 0.7 Å from any site, as when the guest pushes an atom aside or takes its place. Its routes don't pass that form, so its barriers assume equilibrium between the forms, and leaving it may take more. For F as an interstitial, in the perfect crystal: its route in any direction passes a form with an atom on another element's site, and such routes weren't sought systematically. For F as an interstitial, in the perfect crystal: its lowest form also has Si of the clean cell over 0.7 Å from any site, as when the guest pushes an atom aside or takes its place. Its routes don't pass that form, so its barriers assume equilibrium between the forms, and leaving it may take more.", "r²SCAN": 0.81, "PBEsol": 1.07, "RPBE": 0.82}, {"member": "the Si interstitial", "note": "In the perfect crystal its lowest form is Si on Ni and what that has displaced, which in r²SCAN is 0.69 eV under the lowest listed one with no antisite. For the Si interstitial, in the perfect crystal: its lowest form has an atom on another element's site, and might come apart.", "r²SCAN": -0.91, "PBEsol": -0.93, "RPBE": -0.86}, {"member": "the Ni interstitial", "note": "For the Ni interstitial, in the perfect crystal: its route in any direction passes a form with an atom on another element's site, and such routes weren't sought systematically.", "r²SCAN": -1.82, "PBEsol": -1.8, "RPBE": -1.68}], "agreement": {"margin": 0.05, "all methods": {"on_each_member's_sign": {"agree": 8, "disagree": 0}, "on_each_pair's_order": {"agree": 26, "disagree": 1, "too_close_to_tell": 1}}, "PBEsol against r²SCAN": {"on_each_member's_sign": {"agree": 8, "disagree": 0}, "on_each_pair's_order": {"agree": 26, "disagree": 1, "too_close_to_tell": 1}, "mean_difference": 0.0437, "mean_absolute_difference_as_percent_of_the_mean_size": 9.1, "mean_absolute_difference_in_changes_between_members_as_percent_of_their_mean_size": 11.1}, "RPBE against r²SCAN": {"on_each_member's_sign": {"agree": 8, "disagree": 0}, "on_each_pair's_order": {"agree": 26, "disagree": 0, "too_close_to_tell": 2}, "mean_difference": 0.0137, "mean_absolute_difference_as_percent_of_the_mean_size": 8.2, "mean_absolute_difference_in_changes_between_members_as_percent_of_their_mean_size": 9.3}}}, {"quantity": "activation energy of that mover's dilute flux in the easiest direction less the perfect crystal's, in eV (with the segregation energy counted)", "methods_and_checks": ["r²SCAN forms and saddles in the DFT code, from a learned potential's search, with the other methods as single points on those structures, scaled to their own lattices. They're at 0 K, with one defect in a small periodic cell. Each migration barrier counts from the lowest state in its own cell, so a boundary that binds the mover can have a higher one than the crystal and still carry more. A migration barrier leaves out the cost of forming the defect. Antisites weren't sought beside a guest, while one of the host's own defects stands for any small group that was found with that atom less or more. Too few measurements could be compared to pass or fail our migration barriers in conducting compounds. The mean error of r²SCAN was 1.56 eV for 3 loosely measured activation energies of guests in films of TiN (205% of their size, with all of ours too high). Such measurements disagree widely, and a film may have open gaps between its grains."], "members": [{"member": "H as an interstitial", "note": "For H as an interstitial, at the boundary: its lowest form also has Si of the clean cell over 0.7 Å from any site, as when the guest pushes an atom aside or takes its place.", "r²SCAN": -0.3, "PBEsol": -0.21, "RPBE": -0.25}, {"member": "B as an interstitial", "note": "For B as an interstitial, at the boundary: its route along [-101] passes a form with an atom on another element's site, and such routes weren't sought systematically.", "r²SCAN": -1.68, "PBEsol": -1.56, "RPBE": -1.36}, {"member": "C as an interstitial", "note": "For C as an interstitial, at the boundary: its lowest form also has Ni and Si of the clean cell over 0.7 Å from any site, as when the guest pushes an atom aside or takes its place. The relaxed hops of its routes don't pass that form, so its barriers assume equilibrium between the forms, and leaving it may take more.", "r²SCAN": -1.29, "PBEsol": -1.16, "RPBE": -1.12}, {"member": "N as an interstitial", "note": "For N as an interstitial, at the boundary: its route along [010] passes a form with an atom on another element's site, and such routes weren't sought systematically. For N as an interstitial, at the boundary: its lowest form also has Ni and Si of the clean cell over 0.7 Å from any site, as when the guest pushes an atom aside or takes its place. Its routes don't pass that form, so its barriers assume equilibrium between the forms, and leaving it may take more.", "r²SCAN": -0.97, "PBEsol": -0.87, "RPBE": -0.79}, {"member": "O as an interstitial", "note": "For O as an interstitial, at the boundary: its lowest form also has Ni and Si of the clean cell over 0.7 Å from any site, as when the guest pushes an atom aside or takes its place. For O as an interstitial, in the perfect crystal: its lowest form also has Ni of the clean cell over 0.7 Å from any site, as when the guest pushes an atom aside or takes its place. Its routes don't pass that form, so its barriers assume equilibrium between the forms, and leaving it may take more.", "r²SCAN": -1.01, "PBEsol": -0.89, "RPBE": -0.89}, {"member": "F as an interstitial", "note": "For F as an interstitial, at the boundary: its route along [010] passes a form with an atom on another element's site, and such routes weren't sought systematically. For F as an interstitial, at the boundary: its lowest form also has Ni and Si of the clean cell over 0.7 Å from any site, as when the guest pushes an atom aside or takes its place. Its routes don't pass that form, so its barriers assume equilibrium between the forms, and leaving it may take more. For F as an interstitial, in the perfect crystal: its route in any direction passes a form with an atom on another element's site, and such routes weren't sought systematically. For F as an interstitial, in the perfect crystal: its lowest form also has Si of the clean cell over 0.7 Å from any site, as when the guest pushes an atom aside or takes its place. Its routes don't pass that form, so its barriers assume equilibrium between the forms, and leaving it may take more.", "r²SCAN": -1.73, "PBEsol": -1.37, "RPBE": -1.47}, {"member": "the Si interstitial", "note": "In the perfect crystal its lowest form is Si on Ni and what that has displaced, which in r²SCAN is 0.69 eV under the lowest listed one with no antisite. For the Si interstitial, in the perfect crystal: its lowest form has an atom on another element's site, and might come apart.", "r²SCAN": -3.88, "PBEsol": -3.95, "RPBE": -3.5}, {"member": "the Ni interstitial", "note": "For the Ni interstitial, in the perfect crystal: its route in any direction passes a form with an atom on another element's site, and such routes weren't sought systematically.", "r²SCAN": -3.4, "PBEsol": -3.33, "RPBE": -3.06}], "agreement": {"margin": 0.05, "all methods": {"on_each_member's_sign": {"agree": 8, "disagree": 0}, "on_each_pair's_order": {"agree": 26, "disagree": 1, "too_close_to_tell": 1}}, "PBEsol against r²SCAN": {"on_each_member's_sign": {"agree": 8, "disagree": 0}, "on_each_pair's_order": {"agree": 26, "disagree": 0, "too_close_to_tell": 2}, "mean_difference": 0.115, "mean_absolute_difference_as_percent_of_the_mean_size": 7.4, "mean_absolute_difference_in_changes_between_members_as_percent_of_their_mean_size": 8.6}, "RPBE against r²SCAN": {"on_each_member's_sign": {"agree": 8, "disagree": 0}, "on_each_pair's_order": {"agree": 26, "disagree": 0, "too_close_to_tell": 2}, "mean_difference": 0.227, "mean_absolute_difference_as_percent_of_the_mean_size": 12.8, "mean_absolute_difference_in_changes_between_members_as_percent_of_their_mean_size": 9.9}}}]}